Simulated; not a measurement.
{"series": "Re in conducting carbides, between the sites", "what_changes": "the host", "about": "These values are gathered from the members' own records, and the series may have further members that aren't given here. A pair of members is compared in the methods that have both. The methods disagree on it if two put it in opposite orders, each by more than any stated margin, and it's otherwise too close to tell if one is within that margin. Signs are counted likewise. A percentage is null where the mean size is within the margin. Agreement between methods doesn't show that they're right.", "quantities": [{"quantity": "the solution energy from the guest's element, in eV", "methods_and_checks": [{"for": ["TiC", "Ti₂AlC", "Ti₃SiC₂", "V₂AlC", "ZrC", "NbC", "Mo₂C", "hexagonal MoC", "HfC", "TaC", "Ta₂AlC", "Ta₂C", "WC", "W₂C"], "about": "Calculated in the DFT code at 0 K, at r²SCAN's structures, which began from a learned potential's search. The other methods are single points. These solution energies haven't been checked against measurements."}, {"for": ["VC"], "about": "The other methods are single points. These solution energies haven't been checked against measurements."}], "members": [{"member": "TiC", "note": "In its lowest form the guest has taken a host atom's site, and pushed that atom out.", "r²SCAN": 8.92, "PBEsol": 9.09, "RPBE": 8.58, "optB86b-vdW": 8.95}, {"member": "Ti₂AlC", "r²SCAN": 1.65, "PBEsol": 1.84, "RPBE": 1.74, "optB86b-vdW": 1.68}, {"member": "Ti₃SiC₂", "r²SCAN": 1.56, "PBEsol": 1.93, "RPBE": 1.72, "optB86b-vdW": 1.93}, {"member": "VC"}, {"member": "V₂AlC", "r²SCAN": 4.12, "PBEsol": 4.23, "RPBE": 3.92, "optB86b-vdW": 3.97}, {"member": "ZrC", "r²SCAN": 8.63, "PBEsol": 9.06, "RPBE": 8.48, "optB86b-vdW": 8.98}, {"member": "NbC", "note": "Its own record lists a doubt.", "r²SCAN": 9.13, "PBEsol": 9.48, "RPBE": 8.92, "optB86b-vdW": 9.26}, {"member": "Mo₂C", "note": "In its lowest form the guest has taken a host atom's site, and pushed that atom out.", "r²SCAN": 6.11, "PBEsol": 6.14, "RPBE": 6.05, "optB86b-vdW": 5.95}, {"member": "hexagonal MoC", "note": "In its lowest form the guest has taken a host atom's site, and pushed that atom out.", "r²SCAN": 9.21, "PBEsol": 9.01, "RPBE": 8.87, "optB86b-vdW": 9.03}, {"member": "HfC", "r²SCAN": 10.04, "PBEsol": 10.14, "RPBE": 9.61, "optB86b-vdW": 10.01}, {"member": "TaC", "r²SCAN": 10.56, "PBEsol": 10.75, "RPBE": 10.24, "optB86b-vdW": 10.52}, {"member": "Ta₂AlC", "r²SCAN": 2.2, "PBEsol": 2.36, "RPBE": 2.24, "optB86b-vdW": 2.23}, {"member": "Ta₂C", "r²SCAN": 7.49, "PBEsol": 7.12, "RPBE": 7.04, "optB86b-vdW": 7.09}, {"member": "WC", "r²SCAN": 11.62, "PBEsol": 11.38, "RPBE": 11.16, "optB86b-vdW": 11.36}, {"member": "W₂C", "r²SCAN": 6.19, "PBEsol": 6.19, "RPBE": 6.13, "optB86b-vdW": 5.99}]}, {"quantity": "the migration barrier as an interstitial, along the easiest direction, in eV", "methods_and_checks": [{"for": ["TiC", "Ti₂AlC", "Ti₃SiC₂", "V₂AlC", "ZrC", "NbC", "Mo₂C", "hexagonal MoC", "HfC", "TaC", "Ta₂AlC", "Ta₂C", "WC", "W₂C"], "about": "Calculated in the DFT code at 0 K, at r²SCAN's structures, which began from a learned potential's search. The other methods are single points. Interstitials' barriers in compounds haven't been checked against measurements."}, {"for": ["VC"], "about": "The other methods are single points. Interstitials' barriers in compounds haven't been checked against measurements."}], "members": [{"member": "TiC", "note": "In its lowest form the guest has taken a host atom's site, and pushed that atom out.", "r²SCAN": 1.26, "PBEsol": 1.22, "RPBE": 1.06, "optB86b-vdW": 1.18}, {"member": "Ti₂AlC", "r²SCAN": 0.83, "PBEsol": 0.76, "RPBE": 0.72, "optB86b-vdW": 0.75}, {"member": "Ti₃SiC₂", "r²SCAN": 1.35, "PBEsol": 1.28, "RPBE": 1.23, "optB86b-vdW": 1.29}, {"member": "VC"}, {"member": "V₂AlC", "r²SCAN": 0.77, "PBEsol": 0.72, "RPBE": 0.67, "optB86b-vdW": 0.69}, {"member": "ZrC", "r²SCAN": 0.56, "PBEsol": 0.26, "RPBE": 0.44, "optB86b-vdW": 0.31}, {"member": "NbC", "note": "Its own record lists a doubt.", "r²SCAN": 0.81, "PBEsol": 0.7, "RPBE": 0.79, "optB86b-vdW": 0.75}, {"member": "Mo₂C", "note": "In its lowest form the guest has taken a host atom's site, and pushed that atom out.", "r²SCAN": 0.65, "PBEsol": 0.72, "RPBE": 0.58, "optB86b-vdW": 0.67}, {"member": "hexagonal MoC", "note": "In its lowest form the guest has taken a host atom's site, and pushed that atom out.", "r²SCAN": 2.38, "PBEsol": 2.87, "RPBE": 2.43, "optB86b-vdW": 2.54}, {"member": "HfC", "r²SCAN": 0.56, "PBEsol": 0.49, "RPBE": 0.54, "optB86b-vdW": 0.54}, {"member": "TaC", "r²SCAN": 1.02, "PBEsol": 0.89, "RPBE": 1.0, "optB86b-vdW": 0.95}, {"member": "Ta₂AlC", "r²SCAN": 1.24, "PBEsol": 1.13, "RPBE": 1.08, "optB86b-vdW": 1.13}, {"member": "Ta₂C", "r²SCAN": 2.71, "PBEsol": 2.82, "RPBE": 2.72, "optB86b-vdW": 2.69}, {"member": "WC", "r²SCAN": 1.88, "PBEsol": 1.79, "RPBE": 1.76, "optB86b-vdW": 1.76}, {"member": "W₂C", "r²SCAN": 0.54, "PBEsol": 0.61, "RPBE": 0.5, "optB86b-vdW": 0.53}]}]}